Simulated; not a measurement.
{"material": "C2/m AlNbO₄(001) on Fm-3m SrO(100)", "family": "junctions of semiconductors and insulators", "design": {"substrate": "SrO", "film": "AlNbO4", "fit": 1}, "method": "One abrupt interface between two stoichiometric slabs in vacuum, at 0 K, with the film strained to the substrate. Indices are on the axes of each space group's standard setting. Each crystal was relaxed beforehand in r²SCAN+rVV10 in VASP. The learned potential PET-MAD ranked its faces and endings, and with D3 chose the arrangement, and but for magnetic metals and some other magnets set the film's thinning and inner displacements and each slab's far face, which DFT holds as they are. r²SCAN+rVV10 in our DFT code (PAW, 480 eV, dipole correction) relaxed up to 6 Å on each side of the interface, and the same atoms of each slab alone, for up to three pairs of endings. The values are those of the pair with the highest work of separation less the cost of its two cuts, which is the potential's less what the bare slabs gain in DFT. Band edges are those of the unstrained bulk crystals in HSE06, plus any spin–orbit shift from r²SCAN in VASP, lined up by the atoms' potentials in each slab's middle, and followed to the interface along any field there.", "check_against_measurements": {"summary": "The valence offsets were compared with published measurements on 103 pairs, whatever face was measured, and the conduction offsets on 40, many of them derived from measured gaps. They were 0.91 and 0.93 eV off (root mean square). Half of the valence offsets were within 0.38 eV, but 19 missed by over 1 eV, and the worst by 3.9 eV. Sorted afterwards, those with a face that is said to be made neutral by a partly filled plane, or with a warning of a field, did no better than predicting no change, and those with a gap of over 6 eV were about 1.2 eV off. The work and the dipole are unchecked. About a fifth of the library was added after this comparison: most of its magnets, ordered alloys and semimetals, every crystal of over 24 atoms, and those with Pr, Nd or a noble gas.", "properties": {"valence offset": {"bar": "missed, with a mean error in a change of 0.92 eV, against a bar of 0.35 and 1.76 for predicting no change", "least_change_taken_as_resolved": "0.95 eV"}, "conduction offset": {"bar": "missed, with a mean error in a change of 0.70 eV, against a bar of 0.35 and 1.42 for predicting no change", "least_change_taken_as_resolved": "0.95 eV"}}}, "known_limit": "Our DFT code often warns that a k-mesh, which is shifted off Γ, lacks the crystal's symmetry. For 107 bulk crystals with that warning, the HSE06 gaps were within 0.1 eV of VASP's. Its effect on the slabs is untested.", "warnings": ["Nothing tests how far the two crystals would react in time, or whether this interface could be grown. Other faces, endings or oxygen contents can give very different values."], "substrate": {"formula": "SrO", "space_group": "Fm-3m", "lattice_lengths_A": [5.149, 5.149, 5.149], "face": "(100)", "cells_in_the_ending": 1, "outer_planes_before_relaxing": "SrO, SrO at 2.6 Å", "on_the_relaxed_bare_face": "each element's outermost atom lies at a depth of 0.0 Å for Sr and 0.1 Å for O", "hse06_gap_eV": 4.77, "r2scan_rvv10_gap_without_spin_orbit_coupling_eV": 3.75, "spin_orbit_coupling_included": true, "bare_ionisation_energy_eV": 4.81, "bare_electron_affinity_eV": 0.04}, "film": {"formula": "AlNbO4", "space_group": "C2/m", "lattice_lengths_A": [12.107, 3.755, 6.469], "face": "(001)", "cells_in_the_ending": 1, "outer_planes_before_relaxing": "AlO₂, NbO at 0.5 Å, O at 2.1 Å, O at 2.4 Å", "on_the_relaxed_bare_face": "each element's outermost atom lies at a depth of 0.0 Å for O, 0.5 Å for Al and 0.8 Å for Nb", "note": "The lattice lengths are the unstrained crystal's, and the bare levels the strained film's.", "hse06_gap_eV": 5.12, "r2scan_rvv10_gap_without_spin_orbit_coupling_eV": 4.04, "spin_orbit_coupling_included": true, "bare_ionisation_energy_eV": 8.51, "bare_electron_affinity_eV": 3.4}, "fit": "3 cells of AlNbO₄(001) on 5 of SrO(100), with [1-30] along [01-3], in 66.3 Å² and 178 atoms; the film is strained by +2.2% and −4.9% in the plane and +1.4% along its normal", "values": {"valence_offset_eV": -1.42, "conduction_offset_eV": -1.08, "work_of_separation_J_per_m2": 0.85, "shortest_distance_across_A": 1.89, "interface_dipole_eV": 2.28, "alignment": "staggered (type II), with the lower conduction edge in AlNbO₄ and the higher valence edge in SrO"}, "standard_errors": {}, "definitions": {"valence_offset_eV": "The film's valence edge less the substrate's.", "conduction_offset_eV": "The film's conduction edge less the substrate's.", "work_of_separation_J_per_m2": "The energy to part the interface into two relaxed slabs, with the film still strained.", "shortest_distance_across_A": "The shortest distance between an atom of the substrate and one of the film.", "interface_dipole_eV": "How far joining raises the film's levels against the substrate's, from where a common vacuum level puts them."}, "search": ["the learned potential PET-MAD, with D3's dispersion, relaxed 32 placings, and has a work of separation of 0.89 J/m² for this one", "SrO ends, before relaxing and in one cell of its face, in SrO, SrO at 2.6 Å", "AlNbO₄ ends, before relaxing and in one cell of its face, in AlO₂, NbO at 0.5 Å, O at 2.1 Å, O at 2.4 Å"], "other_endings": [], "bonding": "shortest distance across 1.89 Å (Al–O, the film's atom first); contacts within 1.17 times their covalent radii and 0.7 Å of both atoms' shortest: Al–O 3.0 per nm² at 1.89–1.90 Å, O–Sr 12.1 per nm² at 2.59–3.03 Å, Nb–Sr 3.0 per nm² at 3.34–3.38 Å", "structure": {"cell_A": [[3.641, 7.282, 0.0], [-7.282, 3.641, 0.0], [0.0, 0.0, 50.4]], "symbols": "Sr O Sr O Sr O Sr O Sr O Sr O Sr O Sr O Sr O Sr O Sr O Sr O Sr O Sr O Sr O Sr O Sr O Sr O Sr O Sr O Sr O Sr O Sr O Sr O Sr O Sr O Sr O Sr O Sr O Sr O Sr O Sr O Sr O Sr O Sr O O O Al O Nb O O Nb O Al O O O O Al O Nb O O Nb O Al O O O O Al O Nb O O Nb O Al O O O O Al O Nb O O Nb O Al O O O O Al O Nb O O Nb O Al O O O O Al O Nb O O Nb O Al O O O O Al O Nb O O Nb O Al O O O O Al O Nb O O Nb O Al O O O O Al O Nb O O Nb O Al O O", "substrate_atoms": 70, "positions_from_the_learned_potential_A": [[-3.64, 3.64, 7.68], [-1.82, 5.46, 7.75], [-1.82, 5.46, 10.23], [-3.64, 3.64, 10.23], [-3.64, 3.64, 12.81], [-1.82, 5.46, 12.81], [-1.82, 5.46, 15.38], [-3.64, 3.64, 15.38], [-3.64, 3.64, 17.96], [-1.82, 5.46, 17.96], [-1.82, 5.45, 20.54], [-3.57, 3.64, 20.57], [-3.78, 3.68, 23.1], [-2.1, 5.4, 23.51], [-3.64, 7.28, 7.68], [-1.82, 9.1, 7.75], [-1.82, 9.1, 10.23], [-3.64, 7.28, 10.23], [-3.64, 7.28, 12.81], [-1.82, 9.1, 12.81], [-1.82, 9.1, 15.38], [-3.64, 7.28, 15.38], [-3.64, 7.28, 17.96], [-1.82, 9.1, 17.96], [-1.81, 9.1, 20.47], [-3.61, 7.25, 20.46], [-3.67, 7.33, 22.99], [-1.74, 9.01, 22.8], [3.64, 7.28, 7.68], [-5.46, 5.46, 7.75], [-5.46, 5.46, 10.23], [-0.0, 0.0, 10.23], [0.0, 0.0, 12.81], [-5.46, 5.46, 12.81], [-5.46, 5.46, 15.38], [0.0, 0.0, 15.38], [0.0, 0.0, 17.96], [-5.46, 5.46, 17.96], [-5.5, 5.49, 20.52], [-0.01, 0.03, 20.51], [-3.51, 10.84, 23.19], [-5.41, 5.51, 22.89], [-0.0, 3.64, 7.68], [1.82, 5.46, 7.75], [1.82, 5.46, 10.23], [-0.0, 3.64, 10.23], [-0.0, 3.64, 12.81], [1.82, 5.46, 12.81], [1.82, 5.46, 15.38], [-0.0, 3.64, 15.38], [-0.0, 3.64, 17.96], [1.82, 5.46, 17.96], [1.8, 5.48, 20.54], [-0.08, 3.65, 20.57], [0.09, 3.72, 23.36], [1.8, 5.49, 22.93], [-0.0, 7.28, 7.68], [-1.82, 1.82, 7.75], [-1.82, 1.82, 10.23], [-0.0, 7.28, 10.23], [-0.0, 7.28, 12.81], [-1.82, 1.82, 12.81], [-1.82, 1.82, 15.38], [-0.0, 7.28, 15.38], [-0.0, 7.28, 17.96], [-1.82, 1.82, 17.96], [-1.79, 1.8, 20.6], [0.01, 7.27, 20.55], [-0.03, 7.32, 23.26], [-1.56, 1.67, 23.58], [-4.34, 4.64, 42.72], [-1.74, 3.48, 42.47], [-2.71, 5.19, 42.23], [-0.91, 5.78, 42.32], [-5.93, 4.11, 41.94], [-2.84, 5.14, 40.45], [-5.77, 4.16, 40.15], [-2.67, 5.2, 38.66], [-1.65, 3.52, 38.45], [-5.95, 4.1, 38.29], [-0.74, 5.84, 38.06], [-4.28, 4.65, 38.0], [-2.53, 5.27, 36.35], [-6.04, 4.07, 36.29], [-0.85, 5.81, 36.08], [-3.92, 2.74, 35.89], [-4.13, 4.69, 35.66], [-1.02, 5.76, 34.24], [-3.98, 4.74, 33.87], [-0.88, 5.81, 32.45], [-5.93, 4.12, 32.21], [-4.16, 4.7, 32.03], [-3.81, 2.79, 31.82], [-2.48, 5.23, 31.75], [-0.74, 5.86, 30.04], [-4.24, 4.66, 30.03], [-3.89, 2.78, 29.9], [-2.12, 3.36, 29.6], [-2.33, 5.31, 29.29], [-4.12, 2.74, 28.05], [-2.21, 5.38, 27.49], [-3.92, 2.77, 26.3], [-4.13, 4.71, 25.66], [-2.25, 5.36, 25.43], [-2.14, 3.39, 25.55], [-1.9, 9.64, 25.5], [1.72, 4.64, 42.72], [-2.96, 7.12, 42.47], [-3.92, 8.83, 42.23], [-2.13, 9.42, 42.32], [0.14, 4.11, 41.94], [-4.06, 8.78, 40.45], [0.3, 4.16, 40.15], [-3.88, 8.84, 38.66], [-2.86, 7.16, 38.45], [0.12, 4.1, 38.29], [-1.96, 9.48, 38.06], [1.79, 4.65, 38.0], [-3.74, 8.91, 36.35], [0.03, 4.07, 36.29], [-2.06, 9.45, 36.08], [-5.14, 6.38, 35.89], [1.94, 4.69, 35.66], [-2.24, 9.4, 34.24], [2.09, 4.74, 33.87], [-2.1, 9.45, 32.45], [0.13, 4.12, 32.21], [1.91, 4.7, 32.03], [-5.03, 6.43, 31.82], [-3.7, 8.87, 31.75], [-1.92, 9.49, 30.14], [1.81, 4.66, 30.05], [-5.11, 6.37, 29.85], [-3.36, 6.98, 29.63], [-3.55, 8.94, 29.51], [-5.25, 6.23, 27.97], [-3.34, 9.0, 27.72], [-5.14, 6.31, 26.2], [1.99, 4.65, 25.97], [-3.48, 8.91, 25.99], [-3.25, 7.08, 25.52], [0.48, 2.3, 25.46], [0.51, 8.28, 42.72], [3.11, 7.12, 42.47], [-1.5, 1.54, 42.23], [0.3, 2.14, 42.32], [-1.07, 7.75, 41.94], [-1.63, 1.5, 40.45], [-0.92, 7.8, 40.15], [-1.45, 1.56, 38.66], [3.21, 7.16, 38.45], [-1.09, 7.74, 38.29], [0.47, 2.19, 38.06], [0.57, 8.29, 38.0], [-1.31, 1.63, 36.35], [-1.19, 7.71, 36.29], [0.36, 2.17, 36.08], [0.93, 6.38, 35.89], [0.73, 8.33, 35.66], [0.19, 2.12, 34.24], [0.87, 8.39, 33.87], [0.33, 2.16, 32.45], [-1.08, 7.76, 32.21], [0.7, 8.34, 32.03], [1.04, 6.43, 31.82], [-1.27, 1.59, 31.75], [0.47, 2.21, 30.02], [0.6, 8.32, 30.03], [0.95, 6.41, 29.89], [2.72, 6.99, 29.66], [-1.14, 1.66, 29.31], [0.79, 6.34, 28.05], [-1.12, 1.66, 27.51], [1.04, 6.37, 26.3], [0.59, 8.3, 25.79], [-1.27, 1.71, 25.46], [2.82, 6.96, 25.59], [-0.46, 5.79, 25.42]], "relaxed_positions_A": [[-3.64, 3.64, 7.68], [-1.82, 5.46, 7.75], [-1.82, 5.46, 10.23], [-3.64, 3.64, 10.23], [-3.64, 3.64, 12.81], [-1.82, 5.46, 12.81], [-1.82, 5.46, 15.38], [-3.64, 3.64, 15.38], [-3.64, 3.64, 17.96], [-1.82, 5.46, 17.96], [-1.82, 5.46, 20.53], [-3.58, 3.64, 20.58], [-3.79, 3.67, 23.09], [-2.11, 5.39, 23.52], [-3.64, 7.28, 7.68], [-1.82, 9.1, 7.75], [-1.82, 9.1, 10.23], [-3.64, 7.28, 10.23], [-3.64, 7.28, 12.81], [-1.82, 9.1, 12.81], [-1.82, 9.1, 15.38], [-3.64, 7.28, 15.38], [-3.64, 7.28, 17.96], [-1.82, 9.1, 17.96], [-1.81, 9.1, 20.46], [-3.62, 7.25, 20.47], [-3.67, 7.32, 22.98], [-1.76, 9.01, 22.8], [3.64, 7.28, 7.68], [-5.46, 5.46, 7.75], [-5.46, 5.46, 10.23], [-0.0, 0.0, 10.23], [0.0, 0.0, 12.81], [-5.46, 5.46, 12.81], [-5.46, 5.46, 15.38], [0.0, 0.0, 15.38], [0.0, 0.0, 17.96], [-5.46, 5.46, 17.96], [-5.5, 5.49, 20.51], [-0.02, 0.03, 20.53], [-3.52, 10.85, 23.17], [-5.41, 5.51, 22.9], [-0.0, 3.64, 7.68], [1.82, 5.46, 7.75], [1.82, 5.46, 10.23], [-0.0, 3.64, 10.23], [0.0, 3.64, 12.81], [1.82, 5.46, 12.81], [1.82, 5.46, 15.38], [0.0, 3.64, 15.38], [0.0, 3.64, 17.96], [1.82, 5.46, 17.96], [1.81, 5.48, 20.54], [-0.07, 3.65, 20.6], [0.09, 3.7, 23.31], [1.81, 5.49, 22.95], [-0.0, 7.28, 7.68], [-1.82, 1.82, 7.75], [-1.82, 1.82, 10.23], [-0.0, 7.28, 10.23], [0.0, 7.28, 12.81], [-1.82, 1.82, 12.81], [-1.82, 1.82, 15.38], [0.0, 7.28, 15.38], [0.0, 7.28, 17.96], [-1.82, 1.82, 17.96], [-1.8, 1.8, 20.58], [0.01, 7.27, 20.58], [-0.03, 7.32, 23.23], [-1.57, 1.67, 23.58], [-4.34, 4.64, 42.74], [-1.74, 3.49, 42.48], [-2.7, 5.19, 42.25], [-0.91, 5.78, 42.33], [-5.92, 4.11, 41.95], [-2.84, 5.14, 40.46], [-5.77, 4.17, 40.16], [-2.66, 5.2, 38.68], [-1.64, 3.52, 38.46], [-5.94, 4.1, 38.31], [-0.74, 5.84, 38.08], [-4.28, 4.65, 38.01], [-2.52, 5.27, 36.36], [-6.04, 4.07, 36.3], [-0.84, 5.81, 36.09], [-3.92, 2.74, 35.91], [-4.12, 4.69, 35.67], [-1.02, 5.76, 34.25], [-3.98, 4.75, 33.88], [-0.88, 5.81, 32.46], [-5.93, 4.12, 32.23], [-4.15, 4.7, 32.04], [-3.81, 2.79, 31.83], [-2.48, 5.23, 31.77], [-0.74, 5.86, 30.09], [-4.24, 4.67, 30.05], [-3.89, 2.78, 29.89], [-2.13, 3.36, 29.62], [-2.33, 5.31, 29.31], [-4.12, 2.75, 28.06], [-2.21, 5.38, 27.53], [-3.91, 2.78, 26.3], [-4.13, 4.72, 25.69], [-2.26, 5.36, 25.41], [-2.13, 3.39, 25.57], [-1.9, 9.65, 25.51], [1.73, 4.64, 42.74], [-2.95, 7.13, 42.48], [-3.92, 8.83, 42.25], [-2.12, 9.42, 42.33], [0.15, 4.11, 41.95], [-4.05, 8.78, 40.46], [0.3, 4.17, 40.16], [-3.88, 8.84, 38.68], [-2.86, 7.16, 38.46], [0.13, 4.1, 38.31], [-1.95, 9.48, 38.08], [1.79, 4.65, 38.01], [-3.74, 8.92, 36.36], [0.03, 4.07, 36.3], [-2.06, 9.45, 36.09], [-5.13, 6.38, 35.91], [1.95, 4.69, 35.67], [-2.23, 9.4, 34.25], [2.09, 4.75, 33.88], [-2.09, 9.45, 32.46], [0.14, 4.12, 32.23], [1.92, 4.7, 32.04], [-5.02, 6.43, 31.83], [-3.69, 8.87, 31.77], [-1.92, 9.49, 30.17], [1.81, 4.66, 30.06], [-5.12, 6.37, 29.84], [-3.36, 6.98, 29.64], [-3.55, 8.94, 29.51], [-5.26, 6.23, 27.98], [-3.33, 9.01, 27.73], [-5.15, 6.32, 26.2], [1.99, 4.66, 26.0], [-3.49, 8.92, 25.99], [-3.26, 7.09, 25.54], [0.48, 2.32, 25.46], [0.52, 8.28, 42.74], [3.12, 7.13, 42.48], [-1.49, 1.55, 42.25], [0.31, 2.14, 42.33], [-1.07, 7.75, 41.95], [-1.62, 1.5, 40.46], [-0.91, 7.81, 40.16], [-1.45, 1.56, 38.68], [3.21, 7.16, 38.46], [-1.09, 7.75, 38.31], [0.48, 2.2, 38.08], [0.58, 8.29, 38.01], [-1.31, 1.63, 36.36], [-1.18, 7.71, 36.3], [0.37, 2.17, 36.09], [0.94, 6.38, 35.91], [0.73, 8.33, 35.67], [0.2, 2.12, 34.25], [0.88, 8.39, 33.88], [0.34, 2.17, 32.46], [-1.07, 7.76, 32.23], [0.7, 8.34, 32.04], [1.05, 6.43, 31.83], [-1.26, 1.59, 31.77], [0.48, 2.21, 30.06], [0.61, 8.32, 30.05], [0.94, 6.41, 29.88], [2.72, 6.99, 29.68], [-1.13, 1.66, 29.33], [0.78, 6.34, 28.06], [-1.1, 1.67, 27.54], [1.03, 6.38, 26.31], [0.61, 8.32, 25.82], [-1.27, 1.71, 25.45], [2.82, 6.96, 25.6], [-0.47, 5.8, 25.42]], "largest_force_eV_per_A": 0.037}, "run_times": ["structure search with the learned potential PET-MAD and D3 (178 atoms): 509 s on 16 vCPUs (AMD EPYC).", "r²SCAN+rVV10 potentials and edges of a bulk crystal in our DFT code, 2 runs (2 to 12 atoms): 6 s each on 16 vCPUs (AMD EPYC, Intel Xeon).", "HSE06 band edges of a bulk crystal in our DFT code, 2 runs (2 to 12 atoms): 6 to 10 s each on 16 vCPUs (AMD EPYC, Intel Xeon).", "r²SCAN+rVV10 relaxation of a slab in our DFT code, 3 runs (70 to 178 atoms): 40 to 494 s each on 16 vCPUs (AMD EPYC, Intel Xeon).", "r²SCAN+rVV10 single point of a slab in our DFT code, 3 runs (70 to 178 atoms): 60 to 285 s each on 16 vCPUs (AMD EPYC, Intel Xeon)."]}